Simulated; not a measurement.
{"subject": "a clean grain boundary", "material": "Ge (diamond)", "boundary": "Σ9 (114)[1-10] symmetric tilt boundary", "method": "Plane-wave PAW DFT in our DFT code, at 0 K, without vibrations or spin–orbit coupling. The cell is a periodic bicrystal of 176 atoms, with two equivalent boundaries about 15 Å apart. r²SCAN relaxed its atoms (to 0.01 eV/Å, from a shaken start in place of the program's test for saddles) and its third vector, with the other two held at r²SCAN's bulk lattice. The boundary's energy is the bicrystal's excess over the perfect crystal, on the same k-points in the plane. The work of separation is the energy to part one boundary into two faces in the same repeat, so it has no plastic work and no larger reconstruction. The faces are as the cut leaves them, and may keep part of the boundary. r²SCAN relaxed the faces on a coarser mesh, and their energy is on the bicrystal's. The values in HSE06 and PBEsol are single points on r²SCAN's structures, scaled evenly to each method's own bulk volume. The bicrystal's mesh has 3 k-points, a Gaussian smearing of 0.01 eV is extrapolated to none, and the smooth cutoff's middle is 450 eV in r²SCAN, 300 eV in HSE06 and 450 eV in PBEsol. The search for lower electronic states was on for these energies.", "search": "Potentials only proposed the structures. 4,073 trials, many with annealing, varied the grains' slide and the boundary's number of atoms, in repeats of up to 2 coincidence cells. Most ran on Tersoff's and Kumagai's potentials for silicon, scaled to this lattice, and the learned potential PET-MAD ranked the best. The first two searches, which were independent, did not end on the same energy. No other form came close on the potential, and r²SCAN relaxed this one. The cut is the weakest that the potential found among 118 flat and wavy ones, with the two weakest compared in r²SCAN.", "lab_check": "Our energies of semiconductors' boundaries have no lab check, as we found no usable measurement in Si or Ge.", "our_tests": "These are of samples from all our crystals. Of 62 boundaries searched again, about three times as long and from other seeds, 4 fell by 3 to 5% in energy and no other by over 1%. In 30, grains 1.7 times as thick changed the energy by 1.3% on average (at most 6.5%), and the excess volume by 0.03 Å (10% of its mean). Relaxing 13 again, with no symmetry and the program's own tolerances and test for saddles, left 12 within 0.5%, while one grain of the other transformed. On six, VASP's r²SCAN was within 3% of our DFT code's in the work of separation, and in the energy within 4%, or 0.003 J/m² for a twin of 0.02.", "doubts": ["Its work of separation is an upper bound, as a larger repeat or a further search may find a weaker cut.", "Some of these results are doubtful; see the notes after them."], "geometry": {"relation": "The upper grain is the lower one turned by 180° about the boundary's normal.", "disorientation_deg": 38.9, "lower_grain's_directions": {"x": "[1-10]", "y": "[22-1]"}, "r²SCAN_lattice_constants_A": [5.677, 5.677, 5.677], "in_series": ["symmetric tilt about [1-10], at 38.9° (the tilt angle, which is 0° on (001))", "the misorientation of the (114) twin, on other planes through [1-10], at 0.0° (the plane's inclination to (114))"]}, "boundary_energy_J_m2": {"r²SCAN": 0.36, "HSE06": 0.336, "PBEsol": 0.296}, "work_of_separation_J_m2": {"r²SCAN": 2.03, "HSE06": 1.99, "PBEsol": 1.85}, "agreement": "The methods agree on the sign of the boundary's energy, and span 18% of r²SCAN's value. The methods agree on the sign of the work of separation, and span 9% of r²SCAN's value.", "r²SCAN_plain_faces": {"about": "r²SCAN relaxed the perfect crystal's slab, 14 Å thick or more and in its smallest repeat, at the flat cut on this plane that the potential found weakest. Where the grains' planes differ, it's the mean of their two slabs. They weren't rebuilt, and here lie well above the faces that the boundary's own cut leaves. The work to those faces is the work of that cleaving less the boundary's energy.", "work_of_cleaving_the_perfect_crystal_J_m2": 2.64, "work_of_separation_to_those_faces_J_m2": 2.28}, "r²SCAN_form": {"about": "A bond joins atoms within 3.07 Å. An atom is disturbed if its nearest shells, of twelve or more atoms, lie, as a root mean square, over a tenth of the shortest bond from their places in either grain. A hole's radius is the distance from its middle to the nearest nucleus. Counts are for one boundary.", "excess_volume_A3_per_A2": 0.37, "repeat_in_coincidence_cells": 2, "repeat's_area_A2": 136.7, "the_boundary's_plane_is": "no mirror or glide plane", "disturbed_atoms_per_nm2": 49.7, "net_bonds_missing_per_nm2": 0.0, "bonds_cut_in_separation_per_nm2": 8.8, "shortest_distances_A": {"bicrystal": {"Ge–Ge": 2.42}, "bulk": {"Ge–Ge": 2.46}}, "roomiest_hole's_radius_A": {"bicrystal": 3.05, "bulk": 2.46}}, "r²SCAN_sites": {"about": "The 12 most disturbed of the boundary's unlike sites, and then the bulk's.", "columns": ["element", "height_over_the_boundary_A", "in_each_repeat", "bonds", "shortest_bond_A", "mean_bond_A", "voronoi_volume_A3", "bader_charge_e"], "rows": [["Ge", 0.68, 1, 4, 2.47, 2.5, 25.2, 0.04], ["Ge", 0.86, 1, 4, 2.46, 2.47, 24.2, 0.01], ["Ge", 0.09, 1, 4, 2.46, 2.47, 23.9, 0.0], ["Ge", 0.05, 1, 4, 2.47, 2.47, 24.1, 0.01], ["Ge", -2.53, 1, 4, 2.46, 2.49, 24.8, -0.01], ["Ge", -1.24, 1, 4, 2.47, 2.48, 24.1, 0.01], ["Ge", -2.47, 1, 4, 2.48, 2.52, 25.9, -0.01], ["Ge", -1.35, 1, 4, 2.42, 2.45, 23.2, 0.0], ["Ge", 2.95, 1, 4, 2.42, 2.47, 23.1, -0.02], ["Ge", 2.97, 1, 4, 2.42, 2.47, 23.1, -0.02], ["Ge", 0.88, 1, 4, 2.44, 2.45, 23.8, -0.01], ["Ge", 0.85, 1, 4, 2.44, 2.46, 24.3, -0.01], ["Ge", "bulk", null, 4, 2.46, 2.46, 22.9, 0.0]]}, "band_edges_eV": {"about": "The bicrystal's levels are of its sampled k-points alone, which can miss their extremes by tenths of an eV, and a level within about 0.05 eV of an edge can't be told from it. The grains' edges are the perfect crystal's, aligned by the potentials at the atoms in their middles, and where the grains differ, the edge nearer to midgap is taken, and their offset alone narrows the cell's gap. A level beyond its edge, or a gap wider than the crystal's, comes from that sampling or the thin grains, and means only that no level was found in the gap there.", "r²SCAN": {"gap": 0.9, "the_perfect_crystal's_gap": 0.35, "highest_filled_level_over_the_valence_edge": -0.35, "lowest_empty_level_over_the_conduction_edge": 0.19}, "HSE06": {"gap": 1.2, "the_perfect_crystal's_gap": 0.71, "highest_filled_level_over_the_valence_edge": -0.36, "lowest_empty_level_over_the_conduction_edge": 0.14}}, "r²SCAN_structure": {"about": "The relaxed bicrystal, in Cartesian Å. One boundary lies at z = 15.09, and the other at about 0.", "cell": [[8.028, 0.0, 0.0], [4.014, 17.03, 0.0], [0.0, 0.0, 30.179]], "atoms": ["Ge 10.04 13.20 0.05", "Ge 6.03 13.19 0.09", "Ge 8.02 7.24 0.63", "Ge 2.03 2.95 0.63", "Ge 4.03 7.35 0.65", "Ge 10.09 10.82 0.68", "Ge 4.02 14.42 0.82", "Ge 6.02 2.85 0.83", "Ge 8.03 14.40 0.85", "Ge 8.09 1.49 0.85", "Ge 5.99 10.84 0.86", "Ge 3.97 1.47 0.88", "Ge 2.01 6.85 1.96", "Ge 6.01 6.82 1.99", "Ge 2.01 4.48 2.62", "Ge 6.01 4.47 2.73", "Ge 0.72 0.45 2.95", "Ge 3.28 0.42 2.97", "Ge 2.70 10.60 3.13", "Ge 4.05 15.14 3.18", "Ge 7.96 15.10 3.20", "Ge 5.28 10.59 3.22", "Ge 2.05 8.33 3.91", "Ge 5.94 8.30 3.94", "Ge 8.06 4.12 4.03", "Ge 3.97 4.10 4.05", "Ge 10.04 14.61 4.45", "Ge 5.99 14.44 4.51", "Ge 8.09 1.83 4.83", "Ge 3.93 1.80 4.85", "Ge 10.08 12.16 5.01", "Ge 5.92 12.07 5.12", "Ge 8.02 7.95 5.22", "Ge 3.98 7.79 5.32", "Ge 8.04 5.60 5.99", "Ge 6.02 1.27 6.02", "Ge 3.96 5.48 6.07", "Ge 1.99 1.33 6.23", "Ge 8.03 11.63 6.31", "Ge 10.03 15.92 6.54", "Ge 6.00 15.90 6.56", "Ge 3.95 11.70 6.56", "Ge 8.03 9.34 7.21", "Ge 3.98 9.32 7.23", "Ge 6.03 5.04 7.30", "Ge 1.95 5.07 7.44", "Ge 8.03 15.46 7.87", "Ge 3.99 15.46 7.89", "Ge 6.04 2.69 8.05", "Ge 1.96 2.73 8.21", "Ge 8.03 13.04 8.34", "Ge 6.01 8.85 8.52", "Ge 10.01 8.84 8.58", "Ge 3.96 13.13 8.60", "Ge 6.00 6.49 9.27", "Ge 4.03 2.30 9.42", "Ge 1.98 6.54 9.44", "Ge 7.98 2.19 9.50", "Ge 6.08 12.67 9.77", "Ge 9.93 12.57 9.84", "Ge 8.03 16.92 9.88", "Ge 3.99 16.77 9.98", "Ge 6.01 10.35 10.44", "Ge 10.00 10.21 10.58", "Ge 7.94 6.06 10.72", "Ge 4.05 6.08 10.73", "Ge 6.07 16.31 11.23", "Ge 9.96 16.30 11.25", "Ge 4.03 3.72 11.45", "Ge 7.99 3.71 11.46", "Ge 9.29 13.98 11.76", "Ge 6.72 13.99 11.77", "Ge 4.07 9.84 11.83", "Ge 7.93 9.84 11.85", "Ge 7.28 7.57 12.55", "Ge 4.70 7.57 12.62", "Ge 2.00 3.19 12.73", "Ge 6.00 3.20 12.78", "Ge 2.01 0.76 13.17", "Ge 6.00 0.77 13.18", "Ge 9.97 12.68 13.74", "Ge 4.04 11.36 13.76", "Ge 6.06 12.80 13.85", "Ge 7.98 11.25 13.86", "Ge 8.02 0.51 14.53", "Ge 4.00 0.53 14.57", "Ge 7.96 7.33 14.90", "Ge 4.06 7.38 15.05", "Ge 2.00 3.83 15.14", "Ge 6.02 3.84 15.18", "Ge 4.03 9.79 15.72", "Ge 10.02 14.08 15.72", "Ge 8.02 9.68 15.74", "Ge 1.96 6.21 15.77", "Ge 8.02 2.61 15.91", "Ge 6.03 14.18 15.92", "Ge 4.01 2.63 15.93", "Ge 3.96 15.54 15.94", "Ge 6.05 6.19 15.95", "Ge 8.07 15.56 15.97", "Ge 10.03 10.18 17.05", "Ge 6.04 10.21 17.08", "Ge 10.03 12.55 17.71", "Ge 6.04 12.56 17.82", "Ge 11.32 16.58 18.04", "Ge 8.76 16.61 18.06", "Ge 9.34 6.43 18.22", "Ge 7.99 1.89 18.26", "Ge 4.08 1.93 18.29", "Ge 6.76 6.44 18.31", "Ge 10.00 8.70 19.00", "Ge 6.10 8.73 19.03", "Ge 3.99 12.91 19.12", "Ge 8.07 12.93 19.14", "Ge 2.01 2.42 19.54", "Ge 6.06 2.59 19.60", "Ge 3.95 15.20 19.92", "Ge 8.11 15.23 19.94", "Ge 1.96 4.87 20.10", "Ge 6.12 4.96 20.21", "Ge 4.02 9.08 20.31", "Ge 8.07 9.24 20.41", "Ge 4.00 11.43 21.07", "Ge 6.02 15.76 21.11", "Ge 8.08 11.55 21.16", "Ge 10.06 15.70 21.32", "Ge 4.01 5.40 21.40", "Ge 2.01 1.11 21.63", "Ge 6.04 1.13 21.65", "Ge 8.09 5.33 21.65", "Ge 4.01 7.69 22.30", "Ge 8.07 7.71 22.32", "Ge 6.01 11.99 22.39", "Ge 10.09 11.96 22.53", "Ge 4.02 1.57 22.95", "Ge 8.05 1.57 22.98", "Ge 6.00 14.34 23.14", "Ge 10.08 14.30 23.30", "Ge 4.01 3.99 23.43", "Ge 6.04 8.18 23.61", "Ge 2.03 8.19 23.67", "Ge 8.08 3.90 23.69", "Ge 6.04 10.54 24.36", "Ge 8.01 14.73 24.51", "Ge 10.06 10.49 24.53", "Ge 4.06 14.84 24.59", "Ge 5.97 4.36 24.86", "Ge 2.11 4.46 24.93", "Ge 4.02 0.11 24.97", "Ge 8.05 0.26 25.07", "Ge 6.03 6.68 25.53", "Ge 2.04 6.82 25.67", "Ge 4.10 10.97 25.81", "Ge 7.99 10.95 25.82", "Ge 5.97 0.72 26.32", "Ge 2.08 0.73 26.34", "Ge 8.02 13.31 26.53", "Ge 4.05 13.32 26.55", "Ge 2.75 3.05 26.84", "Ge 5.32 3.04 26.86", "Ge 7.97 7.19 26.92", "Ge 4.12 7.19 26.94", "Ge 4.77 9.46 27.64", "Ge 7.34 9.46 27.71", "Ge 10.04 13.84 27.82", "Ge 6.04 13.83 27.87", "Ge 10.03 16.27 28.26", "Ge 6.04 16.26 28.27", "Ge 2.07 4.35 28.83", "Ge 8.01 5.67 28.84", "Ge 5.98 4.23 28.94", "Ge 4.06 5.78 28.95", "Ge 4.02 16.52 29.62", "Ge 8.04 16.50 29.66", "Ge 4.08 9.70 29.99", "Ge 7.98 9.65 30.14"]}, "notes_on_the_results": {"doubts": ["Few or none of the search's random starts led straight to this form, so a lower one may well exist.", "The grains are distorted even in their middles (an atom's neighbours lie up to 0.34 Å from their places), so the two boundaries interact. ", "77% of the cell's atoms fit neither grain, so this is a wide layer, perhaps of another phase, whose energy needn't be a sharp boundary's and may depend on the cell."]}, "run_times": ["search for the boundary's low forms, on Tersoff's potential for silicon (in LAMMPS) and the learned potential PET-MAD, 2 runs: 1,060 to 1,190 s each on 16 vCPUs (AMD EPYC, Intel Xeon).", "search for the boundary's low forms, on Kumagai's potential for silicon (in LAMMPS) and the learned potential PET-MAD, 2 runs: 998 to 1,320 s each on 16 vCPUs (AMD EPYC, Intel Xeon).", "r²SCAN relaxation of the bulk, in our DFT code (2 atoms): 6 s on 16 vCPUs (AMD EPYC).", "r²SCAN relaxation of one form of the boundary, with single points of it and of the perfect crystal, in our DFT code (176 atoms): 476 s on 16 vCPUs (Intel Xeon).", "r²SCAN single points of the bicrystal and the perfect crystal, in our DFT code (176 atoms): 25 s on one H100.", "search for the weakest cut, on the learned potential PET-MAD (176 atoms): 219 s on 16 vCPUs (AMD EPYC).", "r²SCAN relaxation and single point of the cleaved cell, in our DFT code, 3 runs (42 to 176 atoms): 40 to 72 s each on one H100.", "HSE06 relaxation of the bulk, in our DFT code (2 atoms): 26 s on 16 vCPUs (AMD EPYC).", "HSE06 single points of the bicrystal and the perfect crystal, in our DFT code (176 atoms): 70 s on one H100.", "HSE06 single point of the cleaved cell, in our DFT code (176 atoms): 68 s on one H100.", "PBEsol relaxation of the bulk, in our DFT code (2 atoms): 5 s on 16 vCPUs (AMD EPYC).", "PBEsol single points of the bicrystal and the perfect crystal, in our DFT code (176 atoms): 22 s on one H100.", "PBEsol single point of the cleaved cell, in our DFT code (176 atoms): 19 s on one H100.", "search for the perfect crystal's weakest flat cut, on the learned potential PET-MAD (42 atoms): 30 s on 8 vCPUs (AMD EPYC)."]}